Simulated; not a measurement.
{"material": "Pm-3m TiIr₃(111) on Pnnm FeP₂(010)", "family": "metals on semiconductors and insulators", "design": {"substrate": "FeP2", "film": "TiIr3", "fit": 1}, "method": "One abrupt interface between two stoichiometric slabs in vacuum, at 0 K, with the film strained to the substrate. Indices are on the axes of each space group's standard setting. Each crystal was relaxed beforehand in r²SCAN+rVV10 in VASP. The learned potential PET-MAD ranked its faces and endings, and with D3 chose the arrangement, and but for magnetic metals and some other magnets set the film's thinning and inner displacements and each slab's far face, which DFT holds as they are. r²SCAN+rVV10 in our DFT code (PAW, 480 eV, dipole correction) relaxed up to 6 Å on each side of the interface, and the same atoms of each slab alone, for up to three pairs of endings. The values are those of the pair with the highest work of separation less the cost of its two cuts, which is the potential's less what the bare slabs gain in DFT. Band edges are those of the unstrained bulk crystals in HSE06, plus any spin–orbit shift from r²SCAN in VASP, lined up by the atoms' potentials in each slab's middle, and followed to the interface along any field there.", "check_against_measurements": {"summary": "The barriers were compared with published measurements on 249 pairs, whatever face was measured and with a pair's two barriers related by its measured gap, and were 0.45 eV off for electrons and 0.53 for holes (root mean square), with the largest misses on wide gaps. Their differences between two substrates under one metal beat predicting none, though for electrons only narrowly without the gaps of over 5 eV, but those between two metals on one substrate didn't: they were 0.44 eV off against 0.38, though 70% of those measured at 0.2 eV or more had the right sign. The works were compared with those of 62 pairs, mostly from liquid drops on ceramics or glass and then raised by 28% (the median by which the solid metals' calculated surface energies exceed their liquids' measured surface tensions), and were 0.76 J/m² too high on average, most of all on nitrides, SiC and diamond, and their differences were worse than predicting none (1.04 against 0.54 J/m²). The dipole is unchecked. Where two metals' barriers were calculated to differ by 0.65 eV or more, the measured difference was typically a third of that, so a ranking of metals is the calculation's, and may not hold in real contacts. The 25 electron barriers that were calculated at 0.6 eV or less, with 1.5 eV or more for holes, were 0.5 eV too low on average. About a fifth of the library was added after this comparison: most of its magnets, ordered alloys and semimetals, every crystal of over 24 atoms, and those with Pr, Nd or a noble gas. Eleven electron barriers with those metals, seven of them Cr's, were then 0.77 eV off, or 0.43 without Cr on BN, which was 2.2 eV too low. Three more were stopped unfinished.", "properties": {"electron barrier": {"bar": "missed, with an error in a change of substrate of 0.63 eV, against a bar of 0.40 and 1.31 for predicting no change", "least_change_taken_as_resolved": "0.65 eV"}, "hole barrier": {"bar": "missed, with an error in a change of substrate of 0.80 eV, against a bar of 0.40 and 1.71 for predicting no change", "least_change_taken_as_resolved": "0.8 eV"}}, "failed": {"a barrier's change between two metals on one substrate": "an error of 0.44 eV, against a bar of 0.40 and 0.38 for predicting no change", "work of separation": "an error in a change of 1.04 J/m², against a bar of 0.45 and 0.54 for predicting no change"}}, "known_limit": "Against measurements of liquid metals on crystals with a gap, this method's works of separation did worse than predicting no change. They are those of ideal, clean faces, and can be many times the measured ones, above all on diamond, SiC and nitrides.", "warnings": ["Nothing tests how far the two crystals would react in time, or whether this interface could be grown. Other faces, endings or oxygen contents can give very different values."], "caution": "Some of these results are doubtful; see the notes after them.", "substrate": {"formula": "FeP2", "space_group": "Pnnm", "lattice_lengths_A": [4.918, 5.621, 2.711], "face": "(010)", "cells_in_the_ending": 1, "outer_planes_before_relaxing": "P, Fe at 0.7 Å, P at 1.5 Å, P at 2.8 Å", "on_the_relaxed_bare_face": "each element's outermost atom lies at a depth of 0.0 Å for P and 0.9 Å for Fe", "hse06_gap_eV": 1.61, "r2scan_rvv10_gap_without_spin_orbit_coupling_eV": 0.68, "spin_orbit_coupling_included": false, "bare_ionisation_energy_eV": 6.5, "bare_electron_affinity_eV": 4.88}, "film": {"formula": "TiIr3", "space_group": "Pm-3m", "lattice_lengths_A": [3.841, 3.841, 3.841], "face": "(111)", "cells_in_the_ending": 1, "outer_planes_before_relaxing": "TiIr₃, TiIr₃ at 2.2 Å", "on_the_relaxed_bare_face": "each element's outermost atom lies at a depth of 0.0 Å for Ir and 0.0 Å for Ti", "note": "The lattice lengths are the unstrained crystal's, and the bare levels the strained film's.", "bare_work_function_eV": 5.03}, "fit": "1 cell of TiIr₃(111) on 2 of FeP₂(010), with [1-10] along [001], in 26.7 Å² and 72 atoms; the film is strained by +4.5% and −0.2% in the plane and −0.8% along its normal", "values": {"electron_barrier_eV": 0.31, "hole_barrier_eV": 1.3, "work_of_separation_J_per_m2": 4.33, "shortest_distance_across_A": 2.27, "interface_dipole_eV": -0.16}, "standard_errors": {"electron_barrier_eV": 0.2, "hole_barrier_eV": 0.2, "interface_dipole_eV": 0.2}, "definitions": {"electron_barrier_eV": "The substrate's conduction edge less the Fermi level.", "hole_barrier_eV": "The Fermi level less the substrate's valence edge.", "work_of_separation_J_per_m2": "The energy to part the interface into two relaxed slabs, with the film still strained.", "shortest_distance_across_A": "The shortest distance between an atom of the substrate and one of the film.", "interface_dipole_eV": "How far joining raises the film's levels against the substrate's, from where a common vacuum level puts them.", "standard_errors": "Rough allowances for tied endings, a field in a slab, charge in r²SCAN's bands or a semimetal's gap on the k-mesh. They aren't statistical, and leave out the method's own error."}, "search": ["the learned potential PET-MAD, with D3's dispersion, relaxed 32 placings, and has a work of separation of 4.84 J/m² for this one", "FeP₂ ends, before relaxing and in one cell of its face, in P, Fe at 0.7 Å, P at 1.5 Å, P at 2.8 Å", "TiIr₃ ends, before relaxing and in one cell of its face, in TiIr₃, TiIr₃ at 2.2 Å"], "other_endings": [], "bonding": "shortest distance across 2.27 Å (Ir–P, the film's atom first); contacts within 1.17 times their covalent radii and 0.7 Å of both atoms' shortest: Ir–P 15.0 per nm² at 2.27–2.28 Å, Ir–Fe 15.0 per nm² at 2.81–2.86 Å, Ti–Fe 7.5 per nm² at 2.98–2.99 Å", "structure": {"cell_A": [[-5.422, 0.0, 0.0], [-2.711, -4.918, 0.0], [0.0, 0.0, 48.0]], "symbols": "P Fe P P Fe P P Fe P P Fe P P Fe P P Fe P P Fe P P Fe P P Fe P P Fe P P Fe P P Fe P P Fe P P Fe P P Fe P P Fe P Ti Ir Ir Ir Ti Ir Ir Ir Ti Ir Ir Ir Ti Ir Ir Ir Ti Ir Ir Ir Ti Ir Ir Ir", "substrate_atoms": 48, "positions_from_the_learned_potential_A": [[-5.42, -0.81, 7.18], [-4.07, -2.38, 8.01], [-5.42, -4.02, 8.62], [-4.07, -1.61, 9.99], [-5.42, -4.91, 10.71], [-4.07, -3.31, 11.44], [-5.42, -0.84, 12.76], [-4.07, -2.46, 13.5], [-5.42, -4.08, 14.23], [-4.07, -1.62, 15.57], [-2.71, 0.0, 16.31], [-4.07, -3.3, 17.04], [-5.42, -0.84, 18.38], [-4.07, -2.46, 19.12], [-5.42, -4.08, 19.85], [-4.07, -1.62, 21.2], [-2.71, 0.0, 21.93], [-4.07, -3.3, 22.66], [-5.42, -0.85, 23.99], [-4.07, -2.46, 24.73], [-5.42, -4.09, 25.44], [-4.07, -1.56, 26.75], [-5.44, -4.91, 27.53], [-4.06, -3.28, 28.06], [-2.71, -0.81, 7.18], [-1.36, -2.38, 8.01], [-2.71, -4.02, 8.62], [-1.36, -1.61, 9.99], [-2.71, -4.91, 10.71], [-6.78, -3.31, 11.44], [-2.71, -0.84, 12.76], [-1.36, -2.46, 13.5], [-2.71, -4.08, 14.23], [-1.36, -1.62, 15.57], [0.0, 0.0, 16.31], [-6.78, -3.3, 17.04], [-2.71, -0.84, 18.38], [-1.36, -2.46, 19.12], [-2.71, -4.08, 19.85], [-1.36, -1.62, 21.2], [0.0, 0.0, 21.93], [-6.78, -3.3, 22.66], [-2.71, -0.85, 23.99], [-1.36, -2.46, 24.73], [-2.71, -4.09, 25.44], [-1.36, -1.54, 26.76], [-8.11, -4.91, 27.53], [-6.77, -3.25, 28.06], [-4.06, -2.78, 40.73], [-5.4, -0.32, 40.82], [-2.72, -0.33, 40.82], [-6.78, -2.85, 40.82], [-6.78, -4.4, 38.74], [-2.71, -1.94, 38.69], [-5.42, -1.94, 38.69], [-4.07, -4.4, 38.68], [-1.36, -1.09, 36.47], [-5.42, -3.55, 36.48], [-2.71, -3.55, 36.48], [-4.07, -1.09, 36.48], [-4.07, -2.67, 34.32], [-5.42, -0.24, 34.29], [-2.71, -0.24, 34.29], [-6.78, -2.71, 34.26], [-6.78, -4.42, 32.13], [-2.71, -1.85, 32.06], [-5.43, -1.85, 32.05], [-4.06, -4.33, 32.1], [-1.35, -0.94, 29.97], [-5.41, -3.4, 29.9], [-2.72, -3.4, 29.9], [-4.06, -0.93, 29.84]], "relaxed_positions_A": [[-5.42, -0.81, 7.18], [-4.07, -2.38, 8.01], [-5.42, -4.02, 8.62], [-4.07, -1.61, 9.99], [-5.42, -4.91, 10.71], [-4.07, -3.31, 11.44], [-5.42, -0.84, 12.76], [-4.07, -2.46, 13.5], [-5.42, -4.08, 14.23], [-4.07, -1.62, 15.57], [-2.71, 0.0, 16.31], [-4.07, -3.3, 17.04], [-5.42, -0.84, 18.38], [-4.07, -2.46, 19.12], [-5.42, -4.08, 19.85], [-4.07, -1.62, 21.2], [-2.71, 0.0, 21.93], [-4.07, -3.3, 22.66], [-5.42, -0.85, 24.0], [-4.07, -2.46, 24.74], [-5.42, -4.08, 25.47], [-4.07, -1.58, 26.79], [-5.44, -4.91, 27.55], [-4.07, -3.29, 28.12], [-2.71, -0.81, 7.18], [-1.36, -2.38, 8.01], [-2.71, -4.02, 8.62], [-1.36, -1.61, 9.99], [-2.71, -4.91, 10.71], [-6.78, -3.31, 11.44], [-2.71, -0.84, 12.76], [-1.36, -2.46, 13.5], [-2.71, -4.08, 14.23], [-1.36, -1.62, 15.57], [0.0, 0.0, 16.31], [-6.78, -3.3, 17.04], [-2.71, -0.84, 18.38], [-1.36, -2.46, 19.12], [-2.71, -4.08, 19.85], [-1.36, -1.62, 21.2], [0.0, 0.0, 21.93], [-6.78, -3.3, 22.66], [-2.71, -0.85, 24.0], [-1.36, -2.45, 24.74], [-2.71, -4.08, 25.47], [-1.35, -1.55, 26.8], [-8.11, -4.91, 27.55], [-6.77, -3.26, 28.11], [-4.07, -2.83, 40.78], [-5.41, -0.37, 40.87], [-2.73, -0.37, 40.87], [-6.78, -2.89, 40.88], [-6.79, -4.45, 38.79], [-2.71, -1.99, 38.74], [-5.43, -1.99, 38.74], [-4.07, -4.44, 38.73], [-1.36, -1.14, 36.53], [-5.43, -3.6, 36.53], [-2.72, -3.6, 36.53], [-4.07, -1.14, 36.53], [-4.07, -2.71, 34.36], [-5.42, -0.27, 34.34], [-2.71, -0.27, 34.34], [-6.78, -2.73, 34.32], [-6.78, -4.44, 32.2], [-2.71, -1.87, 32.12], [-5.43, -1.88, 32.11], [-4.07, -4.35, 32.15], [-1.36, -0.95, 30.02], [-5.42, -3.43, 29.94], [-2.71, -3.43, 29.94], [-4.06, -0.94, 29.9]], "largest_force_eV_per_A": 0.019}, "notes_on_the_results": {"warnings": ["Alone, the slab of FeP₂ has states deep in its gap, as a face that isn't fully reconstructed does. Its bare levels, the dipole and the work may therefore be far from a real surface's, and so may the line-up where the crystals hardly bond.", "The Fermi level has reached r²SCAN's own conduction band, whose carriers hold it back, so the barriers are less sure. The edges are read just behind the relaxed atoms."]}, "run_times": ["structure search with the learned potential PET-MAD and D3 (72 atoms): 154 s on 16 vCPUs (AMD EPYC).", "r²SCAN+rVV10 potentials and edges of a bulk crystal in our DFT code (6 atoms): 7 s on 16 vCPUs (AMD EPYC).", "HSE06 band edges of a bulk crystal in our DFT code (6 atoms): 6 s on 16 vCPUs (AMD EPYC).", "r²SCAN+rVV10 relaxation of a slab in our DFT code, 3 runs (24 to 72 atoms): 65 to 193 s each on 16 vCPUs (Intel Xeon).", "r²SCAN+rVV10 single point of a slab in our DFT code, 3 runs (24 to 72 atoms): 93 to 337 s each on 16 vCPUs (Intel Xeon)."]}